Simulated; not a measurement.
{"material": "P-3m1 Ta₂C(0001) on Fm-3m MgS(100)", "family": "metals on semiconductors and insulators", "design": {"substrate": "MgS", "film": "Ta2C", "fit": 1}, "method": "One abrupt interface between two stoichiometric slabs in vacuum, at 0 K, with the film strained to the substrate. Indices are on the axes of each space group's standard setting. Each crystal was relaxed beforehand in r²SCAN+rVV10 in VASP. The learned potential PET-MAD ranked its faces and endings, and with D3 chose the arrangement, and but for magnetic metals and some other magnets set the film's thinning and inner displacements and each slab's far face, which DFT holds as they are. r²SCAN+rVV10 in our DFT code (PAW, 480 eV, dipole correction) relaxed up to 6 Å on each side of the interface, and the same atoms of each slab alone, for up to three pairs of endings. The values are those of the pair with the highest work of separation less the cost of its two cuts, which is the potential's less what the bare slabs gain in DFT. Band edges are those of the unstrained bulk crystals in HSE06, plus any spin–orbit shift from r²SCAN in VASP, lined up by the atoms' potentials in each slab's middle, and followed to the interface along any field there.", "check_against_measurements": {"summary": "The barriers were compared with published measurements on 249 pairs, whatever face was measured and with a pair's two barriers related by its measured gap, and were 0.45 eV off for electrons and 0.53 for holes (root mean square), with the largest misses on wide gaps. Their differences between two substrates under one metal beat predicting none, though for electrons only narrowly without the gaps of over 5 eV, but those between two metals on one substrate didn't: they were 0.44 eV off against 0.38, though 70% of those measured at 0.2 eV or more had the right sign. The works were compared with those of 62 pairs, mostly from liquid drops on ceramics or glass and then raised by 28% (the median by which the solid metals' calculated surface energies exceed their liquids' measured surface tensions), and were 0.76 J/m² too high on average, most of all on nitrides, SiC and diamond, and their differences were worse than predicting none (1.04 against 0.54 J/m²). The dipole is unchecked. Where two metals' barriers were calculated to differ by 0.65 eV or more, the measured difference was typically a third of that, so a ranking of metals is the calculation's, and may not hold in real contacts. The 25 electron barriers that were calculated at 0.6 eV or less, with 1.5 eV or more for holes, were 0.5 eV too low on average. About a fifth of the library was added after this comparison: most of its magnets, ordered alloys and semimetals, every crystal of over 24 atoms, and those with Pr, Nd or a noble gas. Eleven electron barriers with those metals, seven of them Cr's, were then 0.77 eV off, or 0.43 without Cr on BN, which was 2.2 eV too low. Three more were stopped unfinished.", "properties": {"electron barrier": {"bar": "missed, with an error in a change of substrate of 0.63 eV, against a bar of 0.40 and 1.31 for predicting no change", "least_change_taken_as_resolved": "0.65 eV"}, "hole barrier": {"bar": "missed, with an error in a change of substrate of 0.80 eV, against a bar of 0.40 and 1.71 for predicting no change", "least_change_taken_as_resolved": "0.8 eV"}}, "failed": {"a barrier's change between two metals on one substrate": "an error of 0.44 eV, against a bar of 0.40 and 0.38 for predicting no change", "work of separation": "an error in a change of 1.04 J/m², against a bar of 0.45 and 0.54 for predicting no change"}}, "known_limit": "Against measurements of liquid metals on crystals with a gap, this method's works of separation did worse than predicting no change. They are those of ideal, clean faces, and can be many times the measured ones, above all on diamond, SiC and nitrides. Our DFT code often warns that a k-mesh, which is shifted off Γ, lacks the crystal's symmetry. For 107 bulk crystals with that warning, the HSE06 gaps were within 0.1 eV of VASP's. Its effect on the slabs is untested.", "warnings": ["Nothing tests how far the two crystals would react in time, or whether this interface could be grown. Other faces, endings or oxygen contents can give very different values."], "substrate": {"formula": "MgS", "space_group": "Fm-3m", "lattice_lengths_A": [5.18, 5.18, 5.18], "face": "(100)", "cells_in_the_ending": 1, "outer_planes_before_relaxing": "MgS, MgS at 2.6 Å", "on_the_relaxed_bare_face": "each element's outermost atom lies at a depth of 0.0 Å for S and 0.2 Å for Mg", "hse06_gap_eV": 3.83, "r2scan_rvv10_gap_without_spin_orbit_coupling_eV": 3.46, "spin_orbit_coupling_included": false, "bare_ionisation_energy_eV": 5.99, "bare_electron_affinity_eV": 2.16}, "film": {"formula": "Ta2C", "space_group": "P-3m1", "lattice_lengths_A": [3.103, 3.103, 4.935], "face": "(0001)", "cells_in_the_ending": 1, "outer_planes_before_relaxing": "Ta, C at 1.3 Å, Ta at 2.5 Å", "on_the_relaxed_bare_face": "each element's outermost atom lies at a depth of 0.0 Å for Ta and 1.2 Å for C", "note": "The lattice lengths are the unstrained crystal's, and the bare levels the strained film's.", "bare_work_function_eV": 5.07}, "fit": "5 cells of Ta₂C(0001) on 3 of MgS(100), with [1-100] along [001], in 40.3 Å² and 87 atoms; the film is strained by +0.2% and −3.6% in the plane and +1.4% along its normal", "values": {"electron_barrier_eV": 0.22, "hole_barrier_eV": 3.61, "work_of_separation_J_per_m2": 1.62, "shortest_distance_across_A": 2.64, "interface_dipole_eV": 2.68}, "standard_errors": {}, "definitions": {"electron_barrier_eV": "The substrate's conduction edge less the Fermi level.", "hole_barrier_eV": "The Fermi level less the substrate's valence edge.", "work_of_separation_J_per_m2": "The energy to part the interface into two relaxed slabs, with the film still strained.", "shortest_distance_across_A": "The shortest distance between an atom of the substrate and one of the film.", "interface_dipole_eV": "How far joining raises the film's levels against the substrate's, from where a common vacuum level puts them."}, "search": ["the learned potential PET-MAD, with D3's dispersion, relaxed 32 placings, and has a work of separation of 2.04 J/m² for this one", "MgS ends, before relaxing and in one cell of its face, in MgS, MgS at 2.6 Å", "Ta₂C ends, before relaxing and in one cell of its face, in Ta, C at 1.3 Å, Ta at 2.5 Å"], "other_endings": [], "bonding": "shortest distance across 2.64 Å (Ta–S, the film's atom first); contacts within 1.17 times their covalent radii and 0.7 Å of both atoms' shortest: Ta–S 17.4 per nm² at 2.64–3.05 Å, Ta–Mg 22.4 per nm² at 2.88–3.38 Å", "structure": {"cell_A": [[3.663, 3.663, 0.0], [-7.326, 3.663, 0.0], [0.0, 0.0, 44.8]], "symbols": "Mg S Mg S Mg S Mg S Mg S Mg S Mg S Mg S Mg S Mg S Mg S Mg S Mg S Mg S Mg S Mg S Mg S Mg S Mg S Mg S Mg S Ta C Ta Ta C Ta Ta C Ta Ta C Ta Ta C Ta Ta C Ta Ta C Ta Ta C Ta Ta C Ta Ta C Ta Ta C Ta Ta C Ta Ta C Ta Ta C Ta Ta C Ta", "substrate_atoms": 42, "positions_from_the_learned_potential_A": [[-3.67, 3.66, 7.29], [-1.83, 5.49, 7.11], [-1.83, 5.49, 9.72], [-3.66, 7.32, 9.8], [-3.66, 3.66, 12.36], [-1.83, 5.49, 12.36], [-1.83, 5.49, 14.95], [-0.0, 3.66, 14.95], [-3.66, 3.66, 17.54], [-1.83, 5.49, 17.54], [-1.83, 5.5, 20.02], [-3.66, 3.67, 20.2], [-3.63, 3.69, 22.68], [-1.82, 5.52, 23.13], [3.66, 3.66, 7.29], [-5.5, 5.49, 7.11], [-5.49, 5.49, 9.72], [-0.0, 3.66, 9.8], [0.0, 0.0, 12.36], [-5.49, 5.49, 12.36], [-5.49, 5.49, 14.95], [-3.66, 3.66, 14.95], [0.0, 0.0, 17.54], [1.83, 1.83, 17.54], [-5.5, 5.49, 20.07], [-3.65, 7.3, 20.2], [-0.1, 0.11, 22.66], [-5.44, 5.43, 22.82], [-0.0, 3.66, 7.29], [-1.83, 1.83, 7.11], [-1.83, 1.83, 9.72], [-3.66, 3.66, 9.8], [0.0, 3.66, 12.36], [-1.83, 1.83, 12.36], [-1.83, 1.83, 14.95], [-3.66, 7.33, 14.95], [0.0, 3.66, 17.54], [-1.83, 1.83, 17.54], [-1.84, 1.84, 20.07], [-0.02, 3.68, 20.2], [0.11, 3.57, 22.67], [-1.9, 1.88, 22.81], [-3.3, 4.03, 37.69], [-2.81, 2.32, 36.41], [-1.59, 3.55, 35.12], [-3.26, 4.07, 32.7], [-2.77, 2.37, 31.42], [-1.55, 3.59, 30.14], [-3.24, 4.1, 27.72], [-2.74, 2.4, 26.43], [-1.53, 3.61, 25.05], [1.83, 2.57, 37.69], [-5.01, 4.52, 36.41], [-3.78, 5.74, 35.12], [1.87, 2.61, 32.7], [-4.97, 4.56, 31.42], [-3.74, 5.79, 30.14], [1.9, 2.63, 27.71], [-4.94, 4.6, 26.43], [-3.73, 5.81, 25.05], [-6.23, 3.3, 37.69], [-2.08, 5.25, 36.41], [-4.52, 2.81, 35.12], [-6.19, 3.34, 32.7], [-2.04, 5.3, 31.42], [-4.48, 2.86, 30.14], [-6.19, 3.36, 27.71], [-2.05, 5.29, 26.44], [-4.48, 2.85, 25.3], [-0.37, 4.77, 37.69], [0.12, 3.06, 36.41], [1.34, 4.28, 35.12], [-0.33, 4.81, 32.7], [0.16, 3.1, 31.42], [1.38, 4.32, 30.14], [-0.32, 4.81, 27.71], [0.18, 3.14, 26.43], [1.45, 4.4, 25.2], [-1.1, 1.84, 37.69], [3.05, 3.79, 36.41], [0.61, 1.35, 35.12], [-1.06, 1.88, 32.7], [3.09, 3.83, 31.42], [0.65, 1.39, 30.14], [-1.04, 1.91, 27.71], [3.13, 3.86, 26.43], [0.72, 1.46, 25.2]], "relaxed_positions_A": [[-3.67, 3.66, 7.29], [-1.83, 5.49, 7.11], [-1.83, 5.49, 9.72], [-3.66, 7.32, 9.8], [-3.66, 3.66, 12.36], [-1.83, 5.49, 12.36], [-1.83, 5.49, 14.95], [0.0, 3.66, 14.95], [-3.66, 3.66, 17.54], [-1.83, 5.49, 17.54], [-1.82, 5.51, 20.14], [-3.65, 3.67, 20.14], [-3.63, 3.7, 22.69], [-1.82, 5.51, 23.12], [3.66, 3.66, 7.29], [-5.5, 5.49, 7.11], [-5.49, 5.49, 9.72], [-0.0, 3.66, 9.8], [0.0, 0.0, 12.36], [-5.49, 5.49, 12.36], [-5.49, 5.49, 14.95], [-3.66, 3.66, 14.95], [0.0, 0.0, 17.54], [1.83, 1.83, 17.54], [-5.51, 5.48, 20.15], [-3.66, 7.29, 20.12], [-0.08, 0.09, 22.67], [-5.48, 5.44, 22.7], [-0.0, 3.66, 7.29], [-1.83, 1.83, 7.11], [-1.83, 1.83, 9.72], [-3.66, 3.66, 9.8], [0.0, 3.66, 12.36], [-1.83, 1.83, 12.36], [-1.83, 1.83, 14.95], [-3.66, 7.33, 14.95], [0.0, 3.66, 17.54], [-1.83, 1.83, 17.54], [-1.85, 1.81, 20.15], [-0.04, 3.67, 20.12], [0.09, 3.58, 22.67], [-1.89, 1.85, 22.7], [-3.29, 4.04, 37.74], [-2.8, 2.33, 36.45], [-1.58, 3.55, 35.17], [-3.25, 4.08, 32.74], [-2.76, 2.37, 31.47], [-1.54, 3.59, 30.19], [-3.22, 4.11, 27.74], [-2.72, 2.4, 26.47], [-1.49, 3.63, 25.15], [1.84, 2.57, 37.74], [-5.0, 4.52, 36.45], [-3.77, 5.75, 35.17], [1.88, 2.61, 32.74], [-4.96, 4.57, 31.47], [-3.73, 5.79, 30.19], [1.91, 2.65, 27.74], [-4.93, 4.61, 26.47], [-3.7, 5.83, 25.15], [-6.22, 3.3, 37.74], [-2.07, 5.26, 36.45], [-4.51, 2.81, 35.17], [-6.18, 3.34, 32.74], [-2.03, 5.3, 31.47], [-4.47, 2.86, 30.19], [-6.16, 3.38, 27.74], [-2.03, 5.3, 26.49], [-4.45, 2.87, 25.32], [-0.36, 4.77, 37.74], [0.13, 3.06, 36.45], [1.35, 4.28, 35.17], [-0.32, 4.81, 32.74], [0.17, 3.1, 31.47], [1.39, 4.32, 30.19], [-0.29, 4.83, 27.74], [0.22, 3.16, 26.47], [1.46, 4.41, 25.23], [-1.09, 1.84, 37.74], [3.06, 3.79, 36.45], [0.62, 1.35, 35.17], [-1.05, 1.88, 32.74], [3.1, 3.83, 31.47], [0.66, 1.39, 30.19], [-1.02, 1.92, 27.74], [3.15, 3.88, 26.47], [0.74, 1.46, 25.22]], "largest_force_eV_per_A": 0.061}, "run_times": ["structure search with the learned potential PET-MAD and D3 (87 atoms): 95 s on 16 vCPUs (AMD EPYC).", "r²SCAN+rVV10 potentials and edges of a bulk crystal in our DFT code (2 atoms): 3 s on 16 vCPUs (AMD EPYC).", "HSE06 band edges of a bulk crystal in our DFT code (2 atoms): 4 s on 16 vCPUs (AMD EPYC).", "r²SCAN+rVV10 relaxation of a slab in our DFT code, 3 runs (42 to 87 atoms): 34 to 409 s each on 16 vCPUs (AMD EPYC, Intel Xeon).", "r²SCAN+rVV10 single point of a slab in our DFT code, 3 runs (42 to 87 atoms): 19 to 315 s each on 16 vCPUs (AMD EPYC, Intel Xeon)."]}